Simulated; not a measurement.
{"property": "segregation of a dopant, solute or vacancy to a planar fault", "host": "AlAs", "host_structure": "zinc-blende", "fault": "intrinsic stacking fault on (1 1 1)", "guest": "interstitial Cu, at a charge of +1", "series": ["Interstitials at the intrinsic stacking fault on (1 1 1) in zinc-blende AlAs"], "definition": "A segregation energy is that of the cell with the guest at a site, less that with it at the reference, 11.1 Å from the fault's middle. A negative one means that the fault binds the guest. The cell has a uniform background of opposite charge, and no free carriers. The record is for this charge alone, which needn't be the stable one. The fault is polar: in r²SCAN an electron's potential energy steps by +0.049 eV across it, as the height rises towards the cation face. So a positive guest lies 0.049 eV higher anywhere below the fault, until free carriers screen the step. Its energies are shifted to count from the crystal on the other side, with the repeated cell's own field taken out. Every method takes r²SCAN's step, so they agree more than they otherwise would.", "method": "r²SCAN, with plane waves and PAW, in a fixed periodic cell of 192 sites, in which the faults lie 26 Å apart and the guest 13.9 Å from its images. The learned potential PET-MAD, which knows no charge, relaxed 28 starts, in the empty spheres and bonds near the fault and far from it. r²SCAN relaxed every atom from 20 starts, among them the potential's lowest forms, shaken and without symmetry. The plane waves faded out smoothly about a cutoff of 450 eV, with Gaussian smearing of 0.01 eV, and energies are taken to zero width. The k-mesh was 2×2×1, shifted off Γ. The DFT code's search for lower electronic states ran on each final structure, and included magnetic ones. HSE06 and PBEsol repeated the main sites as single points on r²SCAN's structures, at 360 and 360 eV. The structures were scaled by 0.999 for PBEsol, which brings the pure host to that functional's own volume. There is no spin–orbit coupling, and no vibration or temperature. Neighbours are listed out to 3.00 Å, or to 1.22 times the nearest one's distance if that is more.", "known_errors": "No segregation energy has been checked against a measurement. Wider or longer cells moved ten guests' energies by 0.003 eV (3%) on average, and at most by 0.019. A search with about three times the starts, and harder shakes, changed one of 32 cases drawn at random by over 0.01 eV: an interstitial H, by 0.08. None of those guests had a lone pair.", "segregation_energy_on_the_lowest_site_found_in_the_fault's_own_layers_eV": {"r2SCAN": 0.077, "HSE06": 0.164, "PBEsol": 0.123}, "agreement": "The methods agree on the sign. They span 0.087, or 72% of their mean size.", "lowest_site_near_the_fault": {"height_ang": 5.35, "segregation_energy_eV": {"r2SCAN": -0.004, "HSE06": -0.006, "PBEsol": -0.005}}, "sites": [{"height_ang": -0.26, "segregation_energy_eV": {"r2SCAN": 0.077, "HSE06": 0.164, "PBEsol": 0.123}, "r2SCAN": {"neighbours_ang": "3 As at 2.385, 3 Al at 2.528", "bader_charge_e": -0.06, "gap_on_a_mesh_that_misses_the_band_edges_eV": 2.0}}, {"height_ang": -1.58, "segregation_energy_eV": {"r2SCAN": 0.181}, "r2SCAN": {"neighbours_ang": "1 As at 2.321, 1 Al at 2.330, 3 As at 2.574, 3 Al at 2.694", "bader_charge_e": -0.06, "gap_on_a_mesh_that_misses_the_band_edges_eV": 2.1}}, {"height_ang": 1.66, "segregation_energy_eV": {"r2SCAN": 0.166}, "r2SCAN": {"neighbours_ang": "1 As at 2.356, 2 As at 2.408, 1 Al at 2.425, 2 Al at 2.502", "bader_charge_e": -0.13, "gap_on_a_mesh_that_misses_the_band_edges_eV": 2.09}}, {"height_ang": 3.0, "segregation_energy_eV": {"r2SCAN": 0.079}, "r2SCAN": {"neighbours_ang": "3 As at 2.383, 3 Al at 2.533", "bader_charge_e": -0.05, "gap_on_a_mesh_that_misses_the_band_edges_eV": 2.03}}, {"height_ang": -4.53, "segregation_energy_eV": {"r2SCAN": 0.037}, "r2SCAN": {"neighbours_ang": "1 As at 2.487, 3 As at 2.496, 3 Al at 2.880, 3 Al at 2.897", "bader_charge_e": 0.21, "gap_on_a_mesh_that_misses_the_band_edges_eV": 2.04}}, {"height_ang": 5.35, "segregation_energy_eV": {"r2SCAN": -0.004, "HSE06": -0.006, "PBEsol": -0.005}, "r2SCAN": {"neighbours_ang": "3 As at 2.491, 1 As at 2.500, 3 Al at 2.881, 3 Al at 2.892", "bader_charge_e": 0.21, "gap_on_a_mesh_that_misses_the_band_edges_eV": 2.06}}, {"height_ang": -11.09, "role": "the reference", "stands_at_eV": 0.049, "r2SCAN": {"neighbours_ang": "1 As at 2.488, 2 As at 2.494, 1 As at 2.498, 3 Al at 2.881, 2 Al at 2.891, 1 Al at 2.895", "bader_charge_e": 0.21, "gap_on_a_mesh_that_misses_the_band_edges_eV": 1.96}}, {"height_ang": 11.89, "segregation_energy_eV": {"r2SCAN": 0.0}, "r2SCAN": {"neighbours_ang": "1 As at 2.488, 3 As at 2.495, 3 Al at 2.881, 3 Al at 2.892", "bader_charge_e": 0.21, "gap_on_a_mesh_that_misses_the_band_edges_eV": 1.97}}], "clean_fault_r2SCAN": {"energy_mJ_per_m2": 27.0, "expansion_along_the_normal_ang": 0.024, "volume_for_each_site_ang3": 22.91}, "perfect_crystal_r2SCAN": {"space_group": "F-43m (216)", "unstrained_cell_to_which_the_indices_refer": {"a_ang": 5.679, "b_ang": 5.679, "c_ang": 5.679, "alpha": 90.0, "beta": 90.0, "gamma": 90.0}, "bulk_modulus_at_fixed_shape_and_sites_GPa": 76, "unstrained_gap_eV": 1.81}, "structures_r2SCAN": {"about": "The atoms are those nearest the guest, in Å from it, with z along the fault's normal.", "cell_ang": [[12.047, -6.955, 0.0], [0.0, 13.91, 0.0], [0.0, 0.0, 26.253]], "at_a_height_of_-0.26_ang": ["Cu 0.000 0.000 0.000", "As -2.059 1.189 -0.182", "As 0.000 -2.378 -0.182", "As 2.059 1.189 -0.182", "Al -2.102 -1.214 0.705", "Al 0.000 2.428 0.705", "Al 2.102 -1.214 0.705", "Al -2.018 1.165 -2.670", "Al 0.000 -2.331 -2.670", "Al 2.019 1.165 -2.670", "As -2.018 -1.165 3.153", "As 0.000 2.330 3.153", "As 2.018 -1.165 3.153", "As -2.011 -1.161 -3.456", "As 0.000 2.322 -3.456", "As 2.011 -1.161 -3.456"], "at_the_reference": ["Cu 0.000 0.000 0.000", "As -0.002 -0.003 -2.488", "As -0.002 2.347 0.841", "As 2.033 -1.178 0.841", "As -2.036 -1.177 0.840", "Al -0.002 2.353 -1.659", "Al 2.038 -1.180 -1.658", "Al -2.042 -1.180 -1.659", "Al 2.037 1.175 1.680", "Al -2.041 1.175 1.680", "Al -0.002 -2.358 1.680"]}, "run_times": ["r²SCAN relaxation of the perfect crystal, in the DFT code (2 atoms): 7 s on 8 vCPUs (AMD EPYC).", "r²SCAN relaxation of a fault, with single points of it and of the perfect crystal, in the DFT code, 2 runs (16 to 28 atoms): 43 to 103 s each on 16 vCPUs (AMD EPYC).", "a search of a guest's sites and forms on the learned potential PET-MAD (192 atoms): 186 s on 16 vCPUs (Intel Xeon).", "r²SCAN runs of the wide cell without a guest, in the DFT code, 2 runs (192 atoms): 25 to 117 s each on 16 vCPUs (AMD EPYC).", "r²SCAN relaxation and single point of a guest at one site, in the DFT code, 20 runs (193 atoms): 469 to 2,051 s each on 16 vCPUs (AMD EPYC, Intel Xeon).", "HSE06 single points on r²SCAN's structures, in the DFT code (193 atoms): 2,639 s on 32 vCPUs (Intel Xeon).", "PBEsol search for the perfect crystal's volume, in the DFT code (2 atoms): 4 s on 8 vCPUs (AMD EPYC).", "PBEsol single points on r²SCAN's structures, in the DFT code, 3 runs (193 atoms): 145 to 208 s each on 16 vCPUs (AMD EPYC, Intel Xeon)."]}